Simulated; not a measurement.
{"material": "Fd-3m MgAl₂O₄(110) on P4₂/mnm MnF₂(100)", "family": "junctions of semiconductors and insulators", "design": {"substrate": "MnF2", "film": "MgAl2O4", "fit": 1}, "method": "One abrupt interface between two stoichiometric slabs in vacuum, at 0 K, with the film strained to the substrate. Indices are on the axes of each space group's standard setting. Each crystal was relaxed beforehand in r²SCAN+rVV10 in VASP. The learned potential PET-MAD ranked its faces and endings, and with D3 chose the arrangement, and but for magnetic metals and some other magnets set the film's thinning and inner displacements and each slab's far face, which DFT holds as they are. r²SCAN+rVV10 in our DFT code (PAW, 480 eV, dipole correction) relaxed up to 6 Å on each side of the interface, and the same atoms of each slab alone, for up to three pairs of endings. The values are those of the pair with the highest work of separation less the cost of its two cuts, which is the potential's less what the bare slabs gain in DFT. Band edges are those of the unstrained bulk crystals in HSE06, plus any spin–orbit shift from r²SCAN in VASP, lined up by the atoms' potentials in each slab's middle, and followed to the interface along any field there.", "check_against_measurements": {"summary": "The valence offsets were compared with published measurements on 103 pairs, whatever face was measured, and the conduction offsets on 40, many of them derived from measured gaps. They were 0.91 and 0.93 eV off (root mean square). Half of the valence offsets were within 0.38 eV, but 19 missed by over 1 eV, and the worst by 3.9 eV. Sorted afterwards, those with a face that is said to be made neutral by a partly filled plane, or with a warning of a field, did no better than predicting no change, and those with a gap of over 6 eV were about 1.2 eV off. The work and the dipole are unchecked. About a fifth of the library was added after this comparison: most of its magnets, ordered alloys and semimetals, every crystal of over 24 atoms, and those with Pr, Nd or a noble gas.", "properties": {"valence offset": {"bar": "missed, with a mean error in a change of 0.92 eV, against a bar of 0.35 and 1.76 for predicting no change", "least_change_taken_as_resolved": "0.95 eV"}, "conduction offset": {"bar": "missed, with a mean error in a change of 0.70 eV, against a bar of 0.35 and 1.42 for predicting no change", "least_change_taken_as_resolved": "0.95 eV"}}}, "known_limit": "Our DFT code often warns that a k-mesh, which is shifted off Γ, lacks the crystal's symmetry. For 107 bulk crystals with that warning, the HSE06 gaps were within 0.1 eV of VASP's. Its effect on the slabs is untested.", "warnings": ["HSE06 can miss a magnet's gap by over 1 eV. It makes those of iron(III)'s and chromium(III)'s oxides too wide, and those of manganese(II)'s compounds too narrow.", "Nothing tests how far the two crystals would react in time, or whether this interface could be grown. Other faces, endings or oxygen contents can give very different values."], "caution": "Some of these results are doubtful; see the notes after them.", "substrate": {"formula": "MnF2", "space_group": "P4_2/mnm", "lattice_lengths_A": [4.835, 4.835, 3.29], "face": "(100)", "cells_in_the_ending": 1, "outer_planes_before_relaxing": "F, Mn at 0.9 Å, F at 1.9 Å, F at 2.4 Å", "on_the_relaxed_bare_face": "each element's outermost atom lies at a depth of 0.0 Å for F and 0.9 Å for Mn", "space_group_note": "The group is that without the spins. The cell was relaxed in a magnetic order of lower symmetry.", "hse06_gap_eV": 4.82, "r2scan_rvv10_gap_without_spin_orbit_coupling_eV": 2.88, "spin_orbit_coupling_included": false, "bare_ionisation_energy_eV": 7.56, "bare_electron_affinity_eV": 2.74}, "film": {"formula": "MgAl2O4", "space_group": "Fd-3m", "lattice_lengths_A": [8.062, 8.062, 8.062], "face": "(110)", "cells_in_the_ending": 1, "outer_planes_before_relaxing": "AlO, O at 0.3 Å, Mg₂Al₂O₄ at 1.6 Å, Al₂O₂ at 2.9 Å (the cut goes through a plane of Al₂O₂, and leaves it partly filled, with AlO)", "on_the_relaxed_bare_face": "each element's outermost atom lies at a depth of 0.0 Å for O, 0.3 Å for Al and 1.2 Å for Mg", "note": "The lattice lengths are the unstrained crystal's, and the bare levels the strained film's.", "hse06_gap_eV": 7.27, "r2scan_rvv10_gap_without_spin_orbit_coupling_eV": 6.22, "spin_orbit_coupling_included": false, "bare_ionisation_energy_eV": 8.09, "bare_electron_affinity_eV": 0.82}, "fit": "1 cell of MgAl₂O₄(110) on 3 of MnF₂(100), with [1-10] along [01-1], in 47.7 Å² and 170 atoms; the film is strained by +3.9% and −0.1% in the plane and −0.8% along its normal", "values": {"valence_offset_eV": -0.77, "conduction_offset_eV": 1.68, "work_of_separation_J_per_m2": 1.33, "shortest_distance_across_A": 1.91, "interface_dipole_eV": -0.24, "alignment": "straddling (type I), with the lower conduction edge in MnF₂ and the higher valence edge in MnF₂"}, "standard_errors": {}, "definitions": {"valence_offset_eV": "The film's valence edge less the substrate's.", "conduction_offset_eV": "The film's conduction edge less the substrate's.", "work_of_separation_J_per_m2": "The energy to part the interface into two relaxed slabs, with the film still strained.", "shortest_distance_across_A": "The shortest distance between an atom of the substrate and one of the film.", "interface_dipole_eV": "How far joining raises the film's levels against the substrate's, from where a common vacuum level puts them."}, "search": ["the learned potential PET-MAD, with D3's dispersion, relaxed 32 placings, and has a work of separation of 1.47 J/m² for this one", "MnF₂ ends, before relaxing and in one cell of its face, in F, Mn at 0.9 Å, F at 1.9 Å, F at 2.4 Å", "MgAl₂O₄ ends, before relaxing and in one cell of its face, in AlO, O at 0.3 Å, Mg₂Al₂O₄ at 1.6 Å, Al₂O₂ at 2.9 Å (the cut goes through a plane of Al₂O₂, and leaves it partly filled, with AlO)", "the potential has no spin, and was given Zn in place of Mn", "in the search, magnetic MnF₂ kept its bulk's structure throughout"], "other_endings": [], "bonding": "shortest distance across 1.91 Å (Al–F, the film's atom first); contacts within 1.17 times their covalent radii and 0.7 Å of both atoms' shortest: Al–F 2.1 per nm² at 1.91 Å, O–Mn 4.2 per nm² at 1.94–2.13 Å, Mg–F 4.2 per nm² at 1.96–2.20 Å", "magnetism": ["bulk MnF₂ is antiferromagnetic, with 4.6 µB on Mn, which came lowest from 7 collinear starts in VASP's r²SCAN before it was relaxed, by 15 meV for each magnetic atom; longer and non-collinear orders weren't tried, and the real crystal's may differ", "in our DFT code's spheres, which differ from VASP's, its magnetic atoms nearest the interface have 4.0 to 4.2 µB on Mn, against 4.1 µB on Mn at the bare face; inside the slab they have 4.2 µB on Mn", "MnF₂'s cells are counted as magnetic ones, and its slab's moments needn't cancel", "with spins started as in the bulk, the joined cell has 0.0 µB, and its parts 0.0"], "moments_of_the_structures_atoms_bohr_magnetons": [-0.07, -4.18, -0.02, 0.02, 4.2, 0.03, -0.03, -4.2, -0.03, 0.03, 4.2, 0.03, -0.03, -4.2, -0.03, 0.03, 4.18, 0.03, -0.03, -4.18, -0.03, 0.04, 4.18, 0.04, -0.07, -4.18, -0.02, 0.02, 4.2, 0.03, -0.03, -4.2, -0.03, 0.03, 4.2, 0.03, -0.03, -4.2, -0.03, 0.03, 4.2, 0.03, -0.02, -4.21, -0.03, 0.03, 4.07, 0.08, -0.07, -4.18, -0.02, 0.02, 4.2, 0.03, -0.03, -4.2, -0.03, 0.03, 4.2, 0.03, -0.03, -4.2, -0.03, 0.03, 4.2, 0.03, -0.03, -4.18, -0.04, 0.03, 3.97, 0.05, 0.0, 0.0, 0.0, -0.0, -0.0, -0.0, 0.0, 0.0, 0.0, 0.0, -0.0, -0.0, 0.0, 0.0, -0.0, -0.0, 0.0, 0.0, -0.0, -0.0, -0.0, 0.0, 0.0, 0.0, 0.0, -0.0, -0.0, -0.0, 0.0, 0.0, 0.0, -0.0, -0.0, -0.0, -0.0, 0.0, 0.0, 0.0, 0.0, -0.0, -0.0, -0.0, -0.0, 0.0, 0.0, -0.0, -0.0, -0.0, -0.0, 0.0, 0.0, 0.0, 0.0, -0.0, -0.0, -0.0, 0.0, 0.0, 0.0, -0.0, 0.0, 0.0, 0.0, -0.0, 0.0, -0.0, -0.0, 0.0, 0.0, 0.0, -0.0, 0.0, 0.0, 0.0, 0.0, 0.0, 0.0, 0.0, -0.0, 0.0, 0.0, 0.0, 0.0, 0.0, 0.0, 0.0, 0.0, 0.0, 0.0, 0.0, 0.0, 0.0, 0.01, 0.0, 0.0, 0.04, 0.0, 0.05], "structure": {"cell_A": [[3.29, 4.835, 0.0], [-6.579, 4.835, 0.0], [0.0, 0.0, 53.76]], "symbols": "F Mn F F Mn F F Mn F F Mn F F Mn F F Mn F F Mn F F Mn F F Mn F F Mn F F Mn F F Mn F F Mn F F Mn F F Mn F F Mn F F Mn F F Mn F F Mn F F Mn F F Mn F F Mn F F Mn F F Mn F O Al O Mg Mg Al Al O O O O O O Al Al O O Mg Mg Al Al O O O O O O Al Al O O Mg Mg Al Al O O O O O O Al Al O O Mg Mg Al Al O O O O O O Al Al O O Mg Mg Al Al O O O O O O Al Al O O Mg Mg Al Al O O O O O O Al Al O O Mg Mg Al Al O O O O O Al O", "substrate_atoms": 72, "positions_from_the_learned_potential_A": [[-3.29, 6.31, 7.29], [-1.64, 7.25, 8.24], [-3.29, 8.2, 9.19], [-1.64, 5.78, 9.71], [-3.29, 9.67, 10.66], [-4.93, 3.89, 11.61], [-3.29, 6.31, 12.13], [-1.64, 7.25, 13.08], [-3.29, 8.2, 14.02], [-1.64, 5.78, 14.55], [-3.29, 9.67, 15.49], [-4.93, 3.89, 16.44], [-3.29, 6.31, 16.96], [-1.64, 7.25, 17.91], [-3.29, 8.2, 18.86], [-1.64, 5.78, 19.38], [0.0, 0.0, 20.33], [-4.93, 3.89, 21.28], [-3.29, 6.31, 21.8], [-1.64, 7.25, 22.75], [-3.29, 8.2, 23.7], [-1.64, 5.78, 24.22], [-3.29, 4.84, 25.16], [-4.93, 3.89, 26.11], [-0.0, 1.47, 7.29], [1.64, 2.42, 8.24], [0.0, 3.37, 9.19], [-4.93, 5.78, 9.71], [-0.0, 4.84, 10.66], [1.64, 3.89, 11.61], [-0.0, 1.47, 12.13], [1.64, 2.42, 13.08], [0.0, 3.37, 14.02], [-4.93, 5.78, 14.55], [-0.0, 4.84, 15.49], [1.64, 3.89, 16.44], [-0.0, 1.47, 16.96], [1.64, 2.42, 17.91], [0.0, 3.37, 18.86], [-4.93, 5.78, 19.38], [-0.0, 4.84, 20.33], [1.64, 3.89, 21.28], [0.0, 1.47, 21.8], [1.64, 2.42, 22.75], [-0.0, 3.37, 23.7], [-4.93, 5.78, 24.22], [0.0, 0.0, 25.16], [1.64, 3.89, 26.11], [0.0, 6.31, 7.29], [-1.64, 2.42, 8.24], [-3.29, 3.37, 9.19], [1.64, 5.78, 9.71], [-3.29, 4.84, 10.66], [-1.64, 3.89, 11.61], [0.0, 6.31, 12.13], [-1.64, 2.42, 13.08], [-3.29, 3.37, 14.02], [1.64, 5.78, 14.55], [-3.29, 4.84, 15.49], [-1.64, 3.89, 16.44], [0.0, 6.31, 16.96], [-1.64, 2.42, 17.91], [-3.29, 3.37, 18.86], [1.64, 5.78, 19.38], [-3.29, 4.84, 20.33], [-1.64, 3.89, 21.28], [0.0, 6.31, 21.8], [-1.64, 2.42, 22.75], [-3.29, 3.37, 23.7], [1.64, 5.78, 24.22], [-0.0, 4.84, 25.16], [-1.64, 3.89, 26.11], [-0.6, 4.69, 46.47], [-1.46, 6.16, 46.15], [-2.91, 7.26, 46.27], [0.99, 4.35, 45.29], [-2.02, 3.44, 45.22], [-3.88, 6.43, 44.87], [-2.36, 8.59, 45.0], [-0.62, 7.49, 45.25], [2.86, 4.93, 45.07], [-2.39, 5.31, 44.83], [1.14, 2.43, 44.97], [-2.85, 7.43, 43.67], [-4.78, 5.05, 43.98], [0.17, 1.38, 43.85], [-1.4, 6.2, 43.51], [0.14, 5.11, 43.56], [-1.31, 2.56, 43.6], [-3.88, 4.4, 42.31], [-3.92, 8.16, 42.21], [1.1, 6.25, 42.29], [-0.53, 3.8, 42.27], [0.89, 2.56, 42.24], [-2.04, 5.08, 42.19], [-0.56, 0.45, 42.28], [-0.54, 7.24, 42.25], [-1.29, 2.56, 41.0], [0.18, 5.11, 41.0], [-1.38, 6.25, 40.86], [0.27, 1.42, 40.86], [-4.76, 5.11, 40.71], [-2.93, 7.39, 40.71], [1.09, 4.39, 39.44], [-2.21, 3.27, 39.44], [-3.85, 6.25, 39.44], [-2.2, 8.67, 39.44], [-0.73, 7.4, 39.44], [2.91, 5.1, 39.44], [-2.21, 5.26, 39.44], [1.09, 2.4, 39.44], [-2.93, 7.39, 38.17], [-4.76, 5.11, 38.17], [0.27, 1.42, 38.03], [-1.38, 6.25, 38.03], [0.18, 5.11, 37.88], [-1.29, 2.56, 37.88], [-3.84, 4.39, 36.61], [-3.85, 8.11, 36.61], [1.09, 6.25, 36.61], [-0.56, 3.83, 36.61], [0.91, 2.56, 36.61], [-2.02, 5.1, 36.61], [-0.56, 0.43, 36.61], [-0.55, 7.24, 36.61], [-1.29, 2.56, 35.35], [0.18, 5.11, 35.34], [-1.38, 6.25, 35.2], [0.27, 1.42, 35.2], [-4.76, 5.11, 35.05], [-2.93, 7.39, 35.05], [1.09, 4.39, 33.78], [-2.21, 3.27, 33.78], [-3.85, 6.25, 33.78], [-2.2, 8.67, 33.78], [-0.73, 7.4, 33.78], [2.91, 5.1, 33.78], [-2.21, 5.26, 33.78], [1.09, 2.4, 33.78], [-2.93, 7.39, 32.52], [-4.76, 5.11, 32.52], [0.27, 1.42, 32.37], [-1.38, 6.25, 32.37], [0.18, 5.11, 32.22], [-1.29, 2.56, 32.22], [-3.81, 4.38, 30.97], [-3.93, 8.14, 30.98], [1.11, 6.23, 30.94], [-0.54, 3.82, 30.93], [0.87, 2.56, 30.98], [-2.01, 5.09, 31.04], [-0.54, 0.44, 30.95], [-0.56, 7.24, 30.98], [-1.34, 2.54, 29.61], [0.21, 5.11, 29.69], [-1.37, 6.18, 29.66], [0.21, 1.47, 29.44], [-4.68, 5.11, 29.36], [-2.97, 7.37, 29.45], [1.13, 4.43, 27.92], [-2.27, 3.13, 27.91], [-3.91, 6.34, 28.23], [-2.25, 8.7, 28.42], [-0.92, 7.51, 28.22], [2.99, 4.98, 28.19], [-2.14, 5.14, 28.39], [1.16, 2.46, 28.27], [-3.18, 6.38, 26.56], [-1.48, 6.19, 27.07], [0.19, 5.87, 26.74]], "relaxed_positions_A": [[-3.29, 6.31, 7.29], [-1.64, 7.25, 8.24], [-3.29, 8.2, 9.19], [-1.64, 5.78, 9.71], [-3.29, 9.67, 10.66], [-4.93, 3.89, 11.61], [-3.29, 6.31, 12.13], [-1.64, 7.25, 13.08], [-3.29, 8.2, 14.02], [-1.64, 5.78, 14.55], [-3.29, 9.67, 15.49], [-4.93, 3.89, 16.44], [-3.29, 6.31, 16.96], [-1.64, 7.25, 17.91], [-3.29, 8.2, 18.86], [-1.64, 5.78, 19.38], [0.0, 0.0, 20.33], [-4.93, 3.88, 21.27], [-3.28, 6.28, 21.82], [-1.64, 7.29, 22.76], [-3.27, 8.17, 23.72], [-1.62, 5.76, 24.18], [-3.34, 5.05, 25.17], [-4.96, 4.37, 26.59], [0.0, 1.47, 7.29], [1.64, 2.42, 8.24], [0.0, 3.37, 9.19], [-4.93, 5.78, 9.71], [0.0, 4.84, 10.66], [1.64, 3.89, 11.61], [0.0, 1.47, 12.13], [1.64, 2.42, 13.08], [0.0, 3.37, 14.02], [-4.93, 5.78, 14.55], [0.0, 4.84, 15.49], [1.64, 3.89, 16.44], [0.0, 1.47, 16.96], [1.64, 2.42, 17.91], [0.0, 3.37, 18.86], [-4.93, 5.78, 19.38], [0.0, 4.84, 20.33], [1.65, 3.88, 21.28], [-0.0, 1.48, 21.76], [1.65, 2.37, 22.74], [-0.0, 3.36, 23.55], [-5.07, 5.73, 24.26], [-0.04, -0.1, 25.29], [1.68, 3.71, 25.91], [0.0, 6.31, 7.29], [-1.64, 2.42, 8.24], [-3.29, 3.37, 9.19], [1.64, 5.78, 9.71], [-3.29, 4.84, 10.66], [-1.64, 3.89, 11.61], [0.0, 6.31, 12.13], [-1.64, 2.42, 13.08], [-3.29, 3.37, 14.02], [1.64, 5.78, 14.55], [-3.29, 4.84, 15.49], [-1.64, 3.89, 16.44], [0.0, 6.31, 16.96], [-1.64, 2.42, 17.91], [-3.29, 3.37, 18.86], [1.64, 5.78, 19.38], [-3.29, 4.84, 20.33], [-1.66, 3.89, 21.27], [-0.01, 6.3, 21.82], [-1.68, 2.43, 22.74], [-3.33, 3.43, 23.75], [1.8, 5.79, 24.17], [0.12, 4.75, 24.97], [-1.94, 3.75, 26.17], [-0.59, 4.69, 46.49], [-1.45, 6.17, 46.17], [-2.9, 7.26, 46.29], [1.0, 4.35, 45.31], [-2.01, 3.44, 45.25], [-3.87, 6.43, 44.89], [-2.35, 8.59, 45.03], [-0.61, 7.49, 45.28], [2.87, 4.93, 45.1], [-2.38, 5.31, 44.85], [1.15, 2.43, 45.0], [-2.84, 7.43, 43.69], [-4.77, 5.05, 44.0], [0.18, 1.38, 43.87], [-1.39, 6.2, 43.54], [0.15, 5.12, 43.58], [-1.3, 2.56, 43.62], [-3.86, 4.4, 42.34], [-3.91, 8.16, 42.24], [1.11, 6.25, 42.31], [-0.52, 3.8, 42.29], [0.9, 2.56, 42.27], [-2.03, 5.08, 42.21], [-0.55, 0.45, 42.31], [-0.53, 7.24, 42.28], [-1.28, 2.56, 41.03], [0.19, 5.11, 41.03], [-1.37, 6.25, 40.88], [0.28, 1.42, 40.88], [-4.75, 5.11, 40.73], [-2.92, 7.4, 40.73], [1.1, 4.39, 39.46], [-2.19, 3.27, 39.47], [-3.84, 6.25, 39.47], [-2.19, 8.67, 39.47], [-0.72, 7.4, 39.47], [2.92, 5.1, 39.46], [-2.2, 5.26, 39.47], [1.1, 2.4, 39.46], [-2.92, 7.39, 38.2], [-4.75, 5.11, 38.2], [0.28, 1.42, 38.05], [-1.37, 6.25, 38.05], [0.19, 5.11, 37.9], [-1.28, 2.56, 37.9], [-3.83, 4.39, 36.64], [-3.84, 8.11, 36.64], [1.1, 6.25, 36.64], [-0.55, 3.83, 36.64], [0.92, 2.57, 36.64], [-2.01, 5.1, 36.64], [-0.55, 0.43, 36.64], [-0.54, 7.24, 36.64], [-1.28, 2.56, 35.37], [0.19, 5.11, 35.37], [-1.37, 6.25, 35.22], [0.28, 1.42, 35.22], [-4.75, 5.11, 35.07], [-2.92, 7.4, 35.07], [1.1, 4.39, 33.81], [-2.19, 3.27, 33.81], [-3.84, 6.25, 33.81], [-2.19, 8.67, 33.81], [-0.72, 7.4, 33.81], [2.92, 5.1, 33.81], [-2.2, 5.26, 33.81], [1.1, 2.4, 33.81], [-2.92, 7.39, 32.54], [-4.75, 5.11, 32.54], [0.28, 1.42, 32.39], [-1.37, 6.25, 32.39], [0.19, 5.11, 32.25], [-1.28, 2.56, 32.25], [-3.82, 4.39, 30.99], [-3.9, 8.14, 30.99], [1.12, 6.23, 30.97], [-0.53, 3.82, 30.96], [0.89, 2.56, 30.98], [-2.01, 5.09, 31.05], [-0.54, 0.44, 30.97], [-0.55, 7.24, 31.0], [-1.32, 2.55, 29.65], [0.2, 5.1, 29.7], [-1.37, 6.2, 29.7], [0.21, 1.44, 29.44], [-4.69, 5.11, 29.37], [-2.94, 7.39, 29.45], [1.12, 4.36, 27.94], [-2.26, 3.19, 28.02], [-3.88, 6.35, 28.26], [-2.23, 8.72, 28.36], [-0.86, 7.46, 28.24], [2.94, 4.95, 28.21], [-2.19, 5.16, 28.41], [1.16, 2.42, 28.24], [-3.04, 6.6, 26.6], [-1.41, 6.14, 27.13], [0.15, 5.63, 26.69]], "largest_force_eV_per_A": 0.079}, "notes_on_the_results": {"warnings": ["MgAl₂O₄'s bare levels, and so the dipole, are those of its partly filled plane, and may be far from a real surface's. So may the line-up, where the crystals hardly bond."]}, "run_times": ["structure search with the learned potential PET-MAD and D3 (170 atoms): 586 s on 16 vCPUs (Intel Xeon).", "r²SCAN+rVV10 potentials and edges of a bulk crystal in our DFT code, 2 runs (6 to 14 atoms): 4 to 6 s each on 16 vCPUs (AMD EPYC).", "HSE06 band edges of a bulk crystal in our DFT code, 2 runs (6 to 14 atoms): 11 to 20 s each on 16 vCPUs (Intel Xeon).", "r²SCAN+rVV10 relaxation of a slab in our DFT code, 3 runs (72 to 170 atoms): 76 to 1,367 s each on 16 vCPUs (AMD EPYC).", "r²SCAN+rVV10 single point of a slab in our DFT code (170 atoms): 268 s on 60 vCPUs (AMD EPYC).", "r²SCAN+rVV10 single point of a slab in our DFT code, 2 runs (72 to 98 atoms): 57 to 96 s each on 16 vCPUs (AMD EPYC)."]}